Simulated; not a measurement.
{"formula": "La7Pd2S2", "space_group": "Imm2", "property": "a calculation that gave no result", "of": {"calculation": "the analysis of the shells"}, "method": {"name": "the analysis of the shells, for the crystal as relaxed in r²SCAN", "program": "dft"}, "caution": "The crystal's structure or ground state is in some doubt; see the notes after the results.", "structure": {"cell": {"a": 4.048, "b": 16.12, "c": 9.667}, "sites": [["La", "2a", 0, 0, 0], ["La", "4d", 0, 0.1102, 0.4013], ["La", "4d", 0, 0.3172, 0.5997], ["La", "4d", 0, 0.3692, 0.2284], ["Pd", "4d", 0, 0.2441, 0.9056], ["S", "2a", 0, 0, 0.6808], ["S", "2b", 0, 0.5, 0.7382]], "relaxed_in": "r²SCAN", "starting_structure": "a guess, made by putting other elements into a structure that a learned potential had relaxed, and scaling its cell"}, "ground_state": {"method": "r²SCAN", "program": "dft", "energy_above_hull_meV_per_atom": 127, "magnetic_order": "antiferromagnetic"}, "notes_on_the_results": {"notes": ["The DFT code has no result, since this run didn't finish.", "The remaining notes are on the crystal's structure and ground state.", "DFT often gives a metal weak moments that the real one lacks, so this one's may not be real.", "In its magnetic order, a distortion shifts atoms by up to 0.06 Å, which is averaged out in the structure that is given."]}, "run_times": {"this_calculation": ["r²SCAN single point with density of states, with its SCF unconverged, 2 runs (44 atoms, 243 k-points, 1,024-point k-mesh for the density of states, spin-polarised): 3.8 to 6.1 h each on 32 vCPUs (AMD EPYC).", "r²SCAN single point with density of states, out of memory (44 atoms, 243 k-points, 1,024-point k-mesh for the density of states, spin-polarised): 6 s on 32 vCPUs (AMD EPYC).", "Together these used 316 vCPU-hours."]}}